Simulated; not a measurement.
{"material": "P4₂/mnm RuIn₃(101) on F-43m CdS(110)", "family": "junctions of semiconductors and insulators", "design": {"substrate": "CdS F-43m", "film": "RuIn3", "fit": 1}, "method": "One abrupt interface between two stoichiometric slabs in vacuum, at 0 K, with the film strained to the substrate. Indices are on the axes of each space group's standard setting. Each crystal was relaxed beforehand in r²SCAN+rVV10 in VASP. The learned potential PET-MAD ranked its faces and endings, and with D3 chose the arrangement, and but for magnetic metals and some other magnets set the film's thinning and inner displacements and each slab's far face, which DFT holds as they are. r²SCAN+rVV10 in our DFT code (PAW, 480 eV, dipole correction) relaxed up to 6 Å on each side of the interface, and the same atoms of each slab alone, for up to three pairs of endings. The values are those of the pair with the highest work of separation less the cost of its two cuts, which is the potential's less what the bare slabs gain in DFT. Band edges are those of the unstrained bulk crystals in HSE06, plus any spin–orbit shift from r²SCAN in VASP, lined up by the atoms' potentials in each slab's middle, and followed to the interface along any field there.", "check_against_measurements": {"summary": "The valence offsets were compared with published measurements on 103 pairs, whatever face was measured, and the conduction offsets on 40, many of them derived from measured gaps. They were 0.91 and 0.93 eV off (root mean square). Half of the valence offsets were within 0.38 eV, but 19 missed by over 1 eV, and the worst by 3.9 eV. Sorted afterwards, those with a face that is said to be made neutral by a partly filled plane, or with a warning of a field, did no better than predicting no change, and those with a gap of over 6 eV were about 1.2 eV off. The work and the dipole are unchecked. About a fifth of the library was added after this comparison: most of its magnets, ordered alloys and semimetals, every crystal of over 24 atoms, and those with Pr, Nd or a noble gas.", "properties": {"valence offset": {"bar": "missed, with a mean error in a change of 0.92 eV, against a bar of 0.35 and 1.76 for predicting no change", "least_change_taken_as_resolved": "0.95 eV"}, "conduction offset": {"bar": "missed, with a mean error in a change of 0.70 eV, against a bar of 0.35 and 1.42 for predicting no change", "least_change_taken_as_resolved": "0.95 eV"}}}, "known_limit": "Our DFT code often warns that a k-mesh, which is shifted off Γ, lacks the crystal's symmetry. For 107 bulk crystals with that warning, the HSE06 gaps were within 0.1 eV of VASP's. Its effect on the slabs is untested.", "warnings": ["Nothing tests how far the two crystals would react in time, or whether this interface could be grown. Other faces, endings or oxygen contents can give very different values."], "caution": "Some of these results are doubtful; see the notes after them.", "substrate": {"formula": "CdS", "space_group": "F-43m", "lattice_lengths_A": [5.862, 5.862, 5.862], "face": "(110)", "cells_in_the_ending": 1, "outer_planes_before_relaxing": "CdS, CdS at 2.1 Å", "on_the_relaxed_bare_face": "each element's outermost atom lies at a depth of 0.0 Å for S and 0.7 Å for Cd", "hse06_gap_eV": 2.11, "r2scan_rvv10_gap_without_spin_orbit_coupling_eV": 1.5, "spin_orbit_coupling_included": true, "bare_ionisation_energy_eV": 6.7, "bare_electron_affinity_eV": 4.59}, "film": {"formula": "RuIn3", "space_group": "P4_2/mnm", "lattice_lengths_A": [7.008, 7.008, 7.279], "face": "(101)", "cells_in_the_ending": 1, "outer_planes_before_relaxing": "In, In₂ at 0.5 Å, Ru₂ at 1.7 Å, In₂ at 2.1 Å (the cut goes through a plane of In₂, and leaves it partly filled, with In)", "on_the_relaxed_bare_face": "each element's outermost atom lies at a depth of 0.0 Å for In and 1.5 Å for Ru", "note": "The lattice lengths are the unstrained crystal's, and the bare levels the strained film's.", "hse06_gap_eV": 0.56, "r2scan_rvv10_gap_without_spin_orbit_coupling_eV": 0.38, "spin_orbit_coupling_included": true, "bare_ionisation_energy_eV": 4.58, "bare_electron_affinity_eV": 4.02}, "fit": "1 cell of RuIn₃(101) on 3 of CdS(110), with [010] along [1-1-2], in 72.9 Å² and 146 atoms; the film is strained by +2.5% and +0.5% in the plane and −0.9% along its normal", "values": {"valence_offset_eV": 1.82, "conduction_offset_eV": 0.27, "work_of_separation_J_per_m2": 1.32, "shortest_distance_across_A": 2.51, "interface_dipole_eV": -0.29, "alignment": "staggered (type II), with the lower conduction edge in CdS and the higher valence edge in RuIn₃"}, "standard_errors": {"valence_offset_eV": 0.2, "conduction_offset_eV": 0.2, "interface_dipole_eV": 0.2}, "definitions": {"valence_offset_eV": "The film's valence edge less the substrate's.", "conduction_offset_eV": "The film's conduction edge less the substrate's.", "work_of_separation_J_per_m2": "The energy to part the interface into two relaxed slabs, with the film still strained.", "shortest_distance_across_A": "The shortest distance between an atom of the substrate and one of the film.", "interface_dipole_eV": "How far joining raises the film's levels against the substrate's, from where a common vacuum level puts them.", "standard_errors": "Rough allowances for tied endings, a field in a slab, charge in r²SCAN's bands or a semimetal's gap on the k-mesh. They aren't statistical, and leave out the method's own error."}, "search": ["the learned potential PET-MAD, with D3's dispersion, relaxed 96 placings of 3 pairs of endings, and has a work of separation of 1.28 J/m² for this one", "CdS ends, before relaxing and in one cell of its face, in CdS, CdS at 2.1 Å", "RuIn₃ ends, before relaxing and in one cell of its face, in In, In₂ at 0.5 Å, Ru₂ at 1.7 Å, In₂ at 2.1 Å (the cut goes through a plane of In₂, and leaves it partly filled, with In)"], "other_endings": ["in the same DFT with RuIn₃ ending in In, In at 0.5 Å, In at 1.1 Å, Ru₂ at 2.3 Å (the cut goes through a plane of In₂, and leaves it partly filled, with In), which ranks 0.19 J/m² behind: valence offset +1.18 eV, conduction offset −0.37 eV, dipole −1.02 eV and work of separation 1.09 J/m², with a bare ionisation energy of 4.49 eV for RuIn₃ and In–S nearest across (its joined cell's furthest atom, of In, moved 2.85 Å; less sure, for next to no gap in the joined cell, states deep in a bare slab's gap and a rearranged joined cell)", "in the same DFT with RuIn₃ ending in In, In₂ at 0.4 Å, Ru₂ at 0.8 Å, In₂ at 2.0 Å (the cut goes through a plane of In₂, and leaves it partly filled, with In), which ranks 0.27 J/m² behind: valence offset +1.33 eV, conduction offset −0.22 eV, dipole −1.03 eV and work of separation 1.07 J/m², with a bare ionisation energy of 4.34 eV for RuIn₃ and Ru–S nearest across (its joined cell's furthest atom, of Cd, moved 2.01 Å; less sure, for a field in a slab, states deep in a bare slab's gap and a rearranged joined cell)"], "bonding": "shortest distance across 2.51 Å (Ru–S, the film's atom first); contacts within 1.17 times their covalent radii and 0.7 Å of both atoms' shortest: Ru–S 1.4 per nm² at 2.51 Å, In–S 6.9 per nm² at 2.53–2.86 Å, Ru–Cd 2.7 per nm² at 2.67–2.70 Å, In–Cd 5.5 per nm² at 2.76–3.21 Å", "structure": {"cell_A": [[4.145, 5.862, 0.0], [-8.29, 5.862, 0.0], [0.0, 0.0, 60.48]], "symbols": "Cd S Cd S Cd S Cd S Cd S Cd S Cd S Cd S Cd S Cd S Cd S Cd S Cd S Cd S Cd S Cd S Cd S Cd S Cd S Cd S Cd S Cd S Cd S Cd S Cd S Cd S Cd S Cd S Cd S Cd S Cd S Cd S Cd S In In In Ru Ru In In In In In In Ru Ru In In In In In In Ru Ru In In In In In In Ru Ru In In In In In In Ru Ru In In In In In In Ru Ru In In In In In In Ru Ru In In In In In In Ru Ru In In In In In In Ru Ru In In In In In In Ru Ru In In In", "substrate_atoms": 66, "positions_from_the_learned_potential_A": [[-4.14, 6.3, 7.74], [-2.06, 7.45, 7.1], [-2.07, 8.83, 9.19], [-4.14, 10.28, 9.36], [-4.14, 5.91, 11.43], [-2.07, 7.37, 11.33], [-2.07, 8.79, 13.44], [-4.15, 10.26, 13.44], [-4.15, 5.86, 15.51], [-2.07, 7.33, 15.51], [-2.07, 8.79, 17.58], [-4.15, 10.26, 17.58], [-4.15, 5.86, 19.66], [-2.07, 7.33, 19.66], [-2.07, 8.79, 21.73], [-4.15, 10.26, 21.73], [-4.16, 5.93, 23.69], [-2.07, 7.36, 23.83], [-1.97, 8.77, 25.89], [-4.2, 10.23, 26.12], [-3.77, 5.91, 27.67], [-1.82, 7.45, 28.12], [0.01, 0.44, 7.74], [-6.21, 7.45, 7.1], [2.08, 2.96, 9.19], [0.01, 4.42, 9.36], [0.0, 0.05, 11.43], [-6.21, 7.37, 11.33], [2.07, 2.93, 13.44], [0.0, 4.4, 13.44], [0.0, 0.0, 15.51], [-6.22, 7.33, 15.51], [2.07, 2.93, 17.58], [0.0, 4.4, 17.58], [0.0, 0.0, 19.66], [-6.22, 7.33, 19.66], [2.07, 2.93, 21.73], [0.0, 4.4, 21.73], [-4.15, 11.59, 23.9], [-6.28, 7.27, 23.73], [-6.26, 8.73, 25.75], [0.09, 4.54, 25.93], [-2.63, 10.47, 28.57], [-6.14, 6.92, 27.57], [0.01, 6.3, 7.74], [-2.06, 1.59, 7.1], [-2.07, 2.96, 9.19], [-4.14, 4.42, 9.36], [0.0, 5.91, 11.43], [-2.07, 1.51, 11.33], [-2.07, 2.93, 13.44], [-4.15, 4.4, 13.44], [0.0, 5.86, 15.51], [-2.07, 1.47, 15.51], [-2.07, 2.93, 17.58], [-4.15, 4.4, 17.58], [0.0, 5.86, 19.66], [-2.07, 1.47, 19.66], [-2.07, 2.93, 21.73], [-4.15, 4.4, 21.73], [0.01, 5.9, 23.76], [-2.01, 1.43, 23.81], [-1.94, 2.96, 25.77], [-4.06, 4.36, 25.64], [2.59, 5.32, 28.16], [-1.66, 2.11, 28.15], [0.95, 7.82, 53.38], [-2.11, 8.94, 53.06], [1.08, 4.61, 53.1], [0.69, 2.32, 51.73], [-4.14, 4.06, 51.78], [-1.52, 3.9, 51.55], [-6.37, 5.83, 51.6], [2.88, 6.49, 51.24], [-3.37, 6.57, 51.37], [-5.24, 9.13, 50.83], [-0.33, 7.42, 50.59], [0.78, 5.02, 50.32], [-2.62, 8.99, 50.37], [-4.44, 4.31, 49.17], [0.5, 2.46, 49.14], [-3.38, 10.93, 48.71], [-1.28, 5.08, 48.65], [1.9, 5.87, 48.12], [-3.04, 7.69, 48.12], [-3.29, 5.1, 46.93], [0.08, 1.09, 46.93], [-5.55, 6.73, 46.57], [-2.19, 2.7, 46.57], [-1.2, 9.4, 46.17], [0.87, 3.55, 46.16], [-0.99, 6.2, 45.75], [-4.36, 10.25, 45.76], [-3.25, 7.85, 45.39], [1.67, 6.0, 45.39], [-0.15, 1.21, 44.2], [-3.5, 5.26, 44.21], [0.95, 7.89, 43.66], [-5.27, 7.89, 43.66], [-2.09, 8.69, 43.12], [1.26, 4.64, 43.11], [1.02, 2.06, 41.92], [-3.91, 3.91, 41.93], [-1.25, 3.69, 41.57], [-6.18, 5.52, 41.56], [3.1, 6.36, 41.16], [-3.12, 6.37, 41.16], [-4.98, 9.02, 40.74], [-0.05, 7.21, 40.76], [1.05, 4.81, 40.38], [-2.31, 8.82, 40.38], [-4.14, 4.03, 39.19], [0.8, 2.22, 39.2], [-3.04, 10.71, 38.66], [-0.96, 4.85, 38.66], [2.21, 5.65, 38.11], [-2.72, 7.46, 38.1], [-2.97, 4.88, 36.92], [0.39, 0.86, 36.92], [-5.24, 6.51, 36.56], [-1.87, 2.47, 36.55], [-0.89, 9.18, 36.15], [1.18, 3.32, 36.15], [-0.67, 5.98, 35.74], [-4.04, 10.03, 35.75], [-2.94, 7.63, 35.38], [1.99, 5.78, 35.38], [0.16, 0.99, 34.18], [-3.21, 5.1, 34.21], [1.25, 7.69, 33.73], [-4.98, 7.66, 33.63], [-1.85, 8.49, 33.11], [1.59, 4.41, 33.13], [1.26, 1.85, 31.92], [-3.65, 3.7, 32.03], [-0.99, 3.56, 31.66], [-5.96, 5.27, 31.51], [3.38, 6.16, 31.13], [-2.9, 6.16, 31.13], [-4.7, 8.84, 30.64], [0.23, 7.01, 30.93], [1.29, 4.63, 30.43], [-2.0, 8.55, 30.32], [-3.65, 3.73, 29.35], [0.8, 2.29, 29.28], [-0.44, 5.17, 28.47]], "relaxed_positions_A": [[-4.14, 6.3, 7.74], [-2.06, 7.45, 7.1], [-2.07, 8.83, 9.19], [-4.14, 10.28, 9.36], [-4.14, 5.91, 11.43], [-2.07, 7.37, 11.33], [-2.07, 8.79, 13.44], [-4.15, 10.26, 13.44], [-4.15, 5.86, 15.51], [-2.07, 7.33, 15.51], [-2.07, 8.79, 17.58], [-4.15, 10.26, 17.58], [-4.15, 5.86, 19.66], [-2.07, 7.33, 19.66], [-2.07, 8.79, 21.73], [-4.15, 10.26, 21.73], [-4.15, 5.94, 23.71], [-2.06, 7.36, 23.81], [-1.95, 8.79, 25.87], [-4.18, 10.2, 26.1], [-3.74, 5.89, 27.74], [-1.77, 7.46, 28.06], [0.01, 0.44, 7.74], [-6.21, 7.45, 7.1], [2.08, 2.96, 9.19], [0.01, 4.42, 9.36], [0.0, 0.05, 11.43], [-6.21, 7.37, 11.33], [2.07, 2.93, 13.44], [0.0, 4.4, 13.44], [0.0, 0.0, 15.51], [-6.22, 7.33, 15.51], [2.07, 2.93, 17.58], [0.0, 4.4, 17.58], [0.0, 0.0, 19.66], [-6.22, 7.33, 19.66], [2.07, 2.93, 21.73], [0.0, 4.4, 21.73], [-4.15, 11.59, 23.93], [-6.28, 7.28, 23.73], [-6.25, 8.73, 25.76], [0.11, 4.54, 25.93], [-2.63, 10.48, 28.62], [-6.12, 6.93, 27.57], [0.01, 6.3, 7.74], [-2.06, 1.59, 7.1], [-2.07, 2.96, 9.19], [-4.14, 4.42, 9.36], [0.0, 5.91, 11.43], [-2.07, 1.51, 11.33], [-2.07, 2.93, 13.44], [-4.15, 4.4, 13.44], [0.0, 5.86, 15.51], [-2.07, 1.47, 15.51], [-2.07, 2.93, 17.58], [-4.15, 4.4, 17.58], [0.0, 5.86, 19.66], [-2.07, 1.47, 19.66], [-2.07, 2.93, 21.73], [-4.15, 4.4, 21.73], [0.02, 5.9, 23.79], [-2.0, 1.43, 23.79], [-1.93, 2.97, 25.78], [-4.04, 4.38, 25.65], [2.61, 5.27, 28.2], [-1.68, 2.04, 28.11], [0.89, 7.8, 53.43], [-2.17, 8.92, 53.1], [1.02, 4.59, 53.15], [0.63, 2.3, 51.77], [-4.19, 4.04, 51.82], [-1.57, 3.88, 51.6], [-6.43, 5.81, 51.65], [2.82, 6.48, 51.28], [-3.42, 6.55, 51.41], [-5.3, 9.11, 50.87], [-0.39, 7.4, 50.63], [0.72, 5.01, 50.36], [-2.68, 8.97, 50.41], [-4.49, 4.3, 49.22], [0.44, 2.45, 49.18], [-3.43, 10.91, 48.75], [-1.34, 5.06, 48.7], [1.84, 5.86, 48.17], [-3.09, 7.67, 48.16], [-3.34, 5.08, 46.97], [0.02, 1.07, 46.98], [-5.61, 6.72, 46.62], [-2.24, 2.68, 46.61], [-1.26, 9.39, 46.21], [0.81, 3.53, 46.21], [-1.04, 6.19, 45.79], [-4.41, 10.24, 45.81], [-3.3, 7.83, 45.44], [1.62, 5.98, 45.43], [-0.2, 1.2, 44.25], [-3.55, 5.24, 44.25], [0.89, 7.87, 43.71], [-5.32, 7.87, 43.71], [-2.15, 8.67, 43.16], [1.21, 4.63, 43.16], [0.96, 2.04, 41.97], [-3.97, 3.89, 41.97], [-1.3, 3.68, 41.61], [-6.23, 5.5, 41.61], [3.05, 6.35, 41.21], [-3.17, 6.35, 41.2], [-5.03, 9.01, 40.79], [-0.11, 7.19, 40.8], [1.0, 4.79, 40.43], [-2.37, 8.8, 40.43], [-4.19, 4.02, 39.24], [0.75, 2.2, 39.25], [-3.09, 10.69, 38.7], [-1.02, 4.83, 38.7], [2.16, 5.63, 38.16], [-2.78, 7.45, 38.15], [-3.03, 4.86, 36.96], [0.34, 0.85, 36.97], [-5.29, 6.5, 36.61], [-1.93, 2.46, 36.6], [-0.94, 9.17, 36.2], [1.13, 3.31, 36.2], [-0.73, 5.96, 35.78], [-4.1, 10.01, 35.8], [-2.99, 7.61, 35.42], [1.93, 5.76, 35.42], [0.09, 0.98, 34.23], [-3.27, 5.09, 34.26], [1.2, 7.67, 33.77], [-5.02, 7.64, 33.66], [-1.86, 8.46, 33.13], [1.55, 4.37, 33.16], [1.22, 1.84, 31.95], [-3.67, 3.68, 32.08], [-1.01, 3.5, 31.69], [-5.92, 5.25, 31.53], [3.36, 6.13, 31.19], [-2.87, 6.12, 31.18], [-4.72, 8.78, 30.64], [0.23, 7.0, 30.99], [1.28, 4.61, 30.45], [-1.97, 8.52, 30.32], [-3.63, 3.69, 29.4], [0.76, 2.26, 29.31], [-0.47, 5.17, 28.51]], "largest_force_eV_per_A": 0.026}, "notes_on_the_results": {"warnings": ["Alone, the slab of RuIn₃ has states deep in its gap, as a face that isn't fully reconstructed does. Its bare levels, the dipole and the work may therefore be far from a real surface's, and so may the line-up where the crystals hardly bond.", "In r²SCAN's narrower gaps the two crystals' bands overlap, so charge that passes between them may make the offsets too small.", "The joined cell has rearranged, moving an atom of Cd in CdS by 2.7 Å, and another search could end elsewhere."]}, "run_times": ["structure search with the learned potential PET-MAD and D3 (146 atoms): 620 s on 16 vCPUs (AMD EPYC).", "r²SCAN+rVV10 potentials and edges of a bulk crystal in our DFT code, 2 runs (2 to 16 atoms): 7 to 13 s each on 16 vCPUs (AMD EPYC, Intel Xeon).", "HSE06 band edges of a bulk crystal in our DFT code (2 atoms): 7 s on 16 vCPUs (Intel Xeon).", "HSE06 band edges of a bulk crystal in our DFT code (16 atoms): 5 s on 60 vCPUs (AMD EPYC).", "r²SCAN+rVV10 relaxation of a slab in our DFT code, 7 runs (66 to 146 atoms): 29 to 580 s each on 16 vCPUs (AMD EPYC, Intel Xeon).", "r²SCAN+rVV10 single point of a slab in our DFT code, 7 runs (66 to 146 atoms): 47 to 305 s each on 16 vCPUs (AMD EPYC, Intel Xeon)."]}